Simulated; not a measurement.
{"formula": "LaRhPd4", "space_group": "Cmmm", "property": "plasma frequency and Fermi velocity", "method": {"name": "r²SCAN", "program": "The DFT code and BoltzTraP2 26.3.1", "known_error": "In our tests on 28 metals, its plasma frequencies missed the measured ones by 13% in the median and were mostly too high, most of all in the magnets Fe and FeSn, at 1.7 and 2.6 times the measured."}, "notes": ["BoltzTraP2 interpolated the bands from 2180 irreducible k-points. The sums over the Fermi surface are at 300 K, without spin–orbit coupling. The plasma frequency is Drude's, unscreened. All electrons are taken to have one mean free path λ, which isn't calculated. Correlations that make electrons heavier are left out."], "structure": {"cell": {"a": 5.385, "b": 9.176, "c": 4.413}, "sites": [["La", "2a", 0, 0, 0], ["Rh", "2c", 0.5, 0, 0.5], ["Pd", "4f", 0.25, 0.25, 0.5], ["Pd", "4i", 0, 0.3386, 0]], "relaxed_in": "r²SCAN", "starting_structure": "a guess, made by putting other elements into another crystal's structure, and relaxing or resizing it with learned potentials"}, "values": {"plasma_frequency_eV": 4.65, "rms_fermi_velocity_1e5_m_per_s": 4.46, "resistivity_times_mean_free_path_1e-16_ohm_m2": 11.0, "lowest_plasma_frequency_eV": 3.68, "highest_plasma_frequency_eV": 5.34, "resistivity_times_mean_free_path_along_best_axis_1e-16_ohm_m2": 8.27, "resistivity_times_mean_free_path_along_worst_axis_1e-16_ohm_m2": 16.8}, "ground_state": {"method": "r²SCAN", "program": "dft", "energy_above_hull_meV_per_atom": 51, "magnetic_order": "none"}, "notes_on_the_results": {"notes": ["The plasma frequency is 5.34 eV along c, 4.78 along b and 3.68 along a, with a root mean square of 4.65. On their own k-mesh, these sums have 0.76 states per eV and atom at the Fermi level.", "The resistivity times λ is 8.27 × 10⁻¹⁶ Ω m² along c, 10.9 along b and 16.8 along a, with a harmonic mean of 11.0."]}, "run_times": {"this_property": ["r²SCAN single point with band energies (6 atoms, 420 k-points, bands at 135 k-points): 20 s on 4 vCPUs (AMD EPYC).", "r²SCAN single point with band energies, 7 runs (6 atoms, 420 k-points): from 10 s (bands at 320 k-points) to 24 s (bands at 1,090 k-points) on 16 vCPUs (AMD EPYC), summing to 1.8 min.", "BoltzTraP2, band interpolation and Boltzmann transport, 4 runs (6 atoms, 6 bands): from 4 s (135 irreducible k-points) to 33 s (2,180 irreducible k-points) on 4 vCPUs (AMD EPYC), summing to 51 s.", "Together these used 33 vCPU-minutes."]}}